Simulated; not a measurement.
{"formula": "Zr2GaP", "space_group": "Cmcm", "property": "plasma frequency and Fermi velocity", "method": {"name": "r²SCAN", "program": "The DFT code and BoltzTraP2 26.3.1", "known_error": "In our tests on 28 metals, its plasma frequencies missed the measured ones by 13% in the median and were mostly too high, most of all in the magnets Fe and FeSn, at 1.7 and 2.6 times the measured."}, "notes": ["BoltzTraP2 interpolated the bands from 1582 irreducible k-points. The sums over the Fermi surface are at 300 K, without spin–orbit coupling. The plasma frequency is Drude's, unscreened. All electrons are taken to have one mean free path λ, which isn't calculated. Correlations that make electrons heavier are left out."], "structure": {"cell": {"a": 3.856, "b": 20.653, "c": 3.808}, "sites": [["Zr", "4c", 0, 0.0673, 0.25], ["Zr", "4c", 0, 0.3131, 0.25], ["Ga", "4c", 0, 0.4569, 0.25], ["P", "4c", 0, 0.1892, 0.25]], "relaxed_in": "r²SCAN", "starting_structure": "a guess, made by putting other elements into another crystal's structure, and relaxing or resizing it with learned potentials"}, "values": {"plasma_frequency_eV": 3.42, "rms_fermi_velocity_1e5_m_per_s": 4.71, "resistivity_times_mean_free_path_1e-16_ohm_m2": 21.7, "lowest_plasma_frequency_eV": 3.07, "highest_plasma_frequency_eV": 3.92, "resistivity_times_mean_free_path_along_best_axis_1e-16_ohm_m2": 16.7, "resistivity_times_mean_free_path_along_worst_axis_1e-16_ohm_m2": 27.9}, "ground_state": {"method": "r²SCAN", "program": "dft", "energy_above_hull_meV_per_atom": 0, "magnetic_order": "none"}, "notes_on_the_results": {"notes": ["The plasma frequency is 3.92 eV along c, 3.22 along a and 3.07 along b, with a root mean square of 3.42. On their own k-mesh, these sums have 0.38 states per eV and atom at the Fermi level.", "The resistivity times λ is 16.7 × 10⁻¹⁶ Ω m² along c, 23.4 along a and 27.9 along b, with a harmonic mean of 21.7."]}, "run_times": {"this_property": ["r²SCAN single point with band energies (8 atoms, 280 k-points, bands at 108 k-points): 20 s on 4 vCPUs (AMD EPYC).", "r²SCAN single point with band energies, 6 runs (8 atoms, 280 k-points): from 6 s (bands at 320 k-points) to 19 s (bands at 1,582 k-points) on 16 vCPUs (AMD EPYC), summing to 65 s.", "BoltzTraP2, band interpolation and Boltzmann transport, 4 runs (8 atoms, 6 bands): from 6 s (108 irreducible k-points) to 12 s (1,582 irreducible k-points) on 4 vCPUs (AMD EPYC), summing to 32 s.", "Together these used 21 vCPU-minutes."]}}